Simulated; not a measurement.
{"formula": "SrS4O13", "space_group": "C2/c", "property": "phonon spectrum", "method": {"name": "harmonic phonons by finite displacements in r²SCAN", "program": "The DFT code for the forces and phonopy 4.13 for the interpolation, with our own scripts for the force constants and sums", "known_error": "In our tests of r²SCAN on insulators without moments, the highest optical frequency at Γ, without any longitudinal shift, was typically 1.3% from the measured one (91 crystals) and the entropy at 298 K 1.2% (62), with nine in ten within about 6 and 4%, but one soft polar mode was 30% too low."}, "notes": ["The force constants are from frozen waves at 6 distinct wavevectors, on a superlattice that is at least 14 Å across.", "The LO–TO splitting is from Born charges and ε∞ found by perturbation theory with r²SCAN.", "The optical frequencies at Γ are without the shift of the longitudinal modes.", "The sums over the modes are given whether or not the crystal survives to each temperature, and leave out anharmonicity and thermal expansion.", "An instability between the calculated wavevectors could be missed, as could a weak one to a uniform strain.", "The Debye temperature is that of a Debye spectrum with the same mean frequency, and can lie far from the usual one, which rests on the sound waves.", "Wavevectors q are in the reciprocal axes of the conventional cell. After ≡ comes the shortest equivalent one.", "The remaining notes are on the crystal's structure and ground state.", "The gap in r²SCAN is typically 20 to 30% too narrow, by our tests."], "caution": "Some of these results are doubtful; see the notes after them.", "structure": {"cell": {"a": 9.079, "b": 11.556, "c": 9.392, "beta": 98.34}, "sites": [["Sr", "4e", 0, 0.1926, 0.25], ["S", "8f", 0.1006, 0.3307, 0.8845], ["S", "8f", 0.2389, 0.0534, 0.5778], ["O", "4e", 0, 0.6045, 0.25], ["O", "8f", 0.006, 0.2611, 0.9577], ["O", "8f", 0.1254, 0.0072, 0.1388], ["O", "8f", 0.1456, 0.4373, 0.9756], ["O", "8f", 0.1537, 0.3837, 0.3256], ["O", "8f", 0.1987, 0.1017, 0.4371], ["O", "8f", 0.2223, 0.2775, 0.8298]], "relaxed_in": "r²SCAN", "starting_structure": "a guess, made by putting other elements into another crystal's structure, and relaxing or resizing it with learned potentials"}, "values": {"has_imaginary_modes": false, "highest_frequency_cm-1": 1449, "optical_frequencies_at_gamma_cm-1": [43, 52, 54, 70, 72, 75, 86, 89, 89, 94, 97, 102, 104, 105, 105, 113, 118, 118, 120, 125, 129, 131, 132, 134, 137, 144, 146, 155, 177, 184, 185, 189, 197, 244, 249, 255, 258, 265, 266, 266, 269, 304, 305, 308, 308, 341, 348, 398, 400, 403, 408, 443, 464, 485, 490, 496, 496, 519, 521, 525, 526, 533, 534, 538, 541, 545, 547, 550, 566, 580, 588, 608, 612, 627, 636, 648, 648, 719, 728, 755, 791, 918, 918, 937, 943, 1096, 1098, 1100, 1101, 1201, 1207, 1232, 1242, 1330, 1334, 1341, 1341, 1346, 1349, 1362, 1363, 1382, 1402, 1406, 1418], "highest_longitudinal_frequency_at_gamma_cm-1": 1449, "frequencies_at_zone_boundary_cm-1": {"q = (0, 0, 1/2)": [36, 36, 45, 45, 59, 59, 59, 59, 83, 83, 91, 91, 95, 95, 102, 102, 108, 108, 112, 112, 114, 114, 129, 129, 135, 135, 137, 137, 149, 149, 169, 169, 185, 185, 193, 193, 252, 252, 255, 255, 263, 263, 270, 270, 304, 304, 308, 308, 345, 345, 400, 400, 406, 406, 463, 463, 487, 487, 497, 497, 522, 522, 525, 525, 535, 535, 539, 539, 547, 547, 563, 563, 582, 582, 611, 611, 636, 636, 648, 648, 724, 724, 791, 791, 919, 919, 941, 941, 1098, 1098, 1101, 1101, 1204, 1204, 1238, 1238, 1335, 1335, 1342, 1342, 1357, 1357, 1366, 1366, 1393, 1393, 1422, 1422], "q = (1/2, 1/2, 0)": [40, 44, 57, 62, 63, 63, 64, 75, 82, 87, 87, 90, 91, 95, 99, 100, 105, 111, 112, 116, 117, 118, 123, 125, 129, 132, 132, 138, 140, 147, 167, 181, 185, 187, 191, 196, 249, 250, 255, 257, 262, 270, 273, 274, 304, 306, 308, 310, 346, 347, 397, 398, 407, 408, 449, 457, 488, 490, 497, 504, 525, 526, 532, 532, 535, 538, 543, 543, 548, 554, 563, 570, 581, 588, 608, 613, 634, 638, 648, 649, 724, 724, 776, 780, 918, 920, 941, 956, 1098, 1098, 1101, 1102, 1204, 1207, 1238, 1244, 1330, 1332, 1338, 1349, 1351, 1356, 1361, 1367, 1386, 1387, 1423, 1432], "q = (1/2, 1/2, 1/2)": [42, 43, 50, 50, 60, 62, 77, 79, 80, 81, 85, 92, 95, 99, 100, 104, 105, 110, 110, 115, 118, 119, 125, 128, 129, 130, 133, 136, 144, 145, 163, 183, 184, 188, 189, 196, 247, 253, 257, 258, 261, 269, 273, 274, 305, 305, 308, 309, 342, 350, 398, 398, 407, 408, 451, 454, 488, 490, 499, 500, 522, 526, 532, 534, 535, 538, 545, 545, 546, 549, 556, 565, 584, 586, 610, 611, 637, 638, 648, 648, 720, 730, 761, 792, 918, 920, 942, 954, 1097, 1099, 1101, 1102, 1203, 1208, 1239, 1240, 1336, 1339, 1341, 1342, 1346, 1346, 1362, 1381, 1385, 1396, 1401, 1441], "q = (1, 0, 0) ≡ (0, 1, 0)": [44, 50, 57, 66, 74, 75, 79, 82, 82, 85, 87, 89, 94, 96, 97, 104, 105, 106, 111, 111, 115, 119, 120, 123, 125, 126, 130, 133, 138, 147, 172, 185, 188, 190, 193, 194, 250, 250, 253, 254, 258, 271, 278, 278, 306, 306, 309, 310, 346, 351, 396, 398, 407, 411, 439, 452, 491, 492, 497, 502, 524, 530, 531, 537, 539, 539, 539, 542, 547, 561, 565, 579, 584, 586, 609, 616, 634, 636, 648, 649, 722, 735, 764, 782, 918, 919, 952, 958, 1096, 1098, 1101, 1103, 1203, 1206, 1241, 1251, 1333, 1334, 1340, 1342, 1348, 1350, 1358, 1378, 1390, 1398, 1412, 1423], "q = (1, 0, 1/2) ≡ (0, 1, 1/2)": [45, 45, 68, 68, 76, 76, 80, 80, 85, 85, 93, 93, 97, 97, 100, 100, 103, 103, 107, 107, 112, 112, 120, 120, 125, 125, 137, 137, 140, 140, 178, 178, 189, 189, 193, 193, 248, 248, 254, 254, 267, 267, 278, 278, 307, 307, 308, 308, 348, 348, 396, 396, 409, 409, 447, 447, 491, 491, 499, 499, 526, 526, 535, 535, 539, 539, 547, 547, 550, 550, 567, 567, 587, 587, 612, 612, 636, 636, 648, 648, 724, 724, 776, 776, 920, 920, 953, 953, 1098, 1098, 1102, 1102, 1206, 1206, 1244, 1244, 1333, 1333, 1344, 1344, 1349, 1349, 1368, 1368, 1392, 1392, 1420, 1420]}, "dispersion_cm-1": {"(ζ, 0, 0)": {"ζ = 0": [0, 0, 0, 43, 52, 54, 70, 72, 75, 86, 89, 92, 94, 97, 102, 104, 105, "…", 1363, 1382, 1402, 1418, 1438], "ζ = 1/2*": [45, 50, 55, 57, 66, 68, 74, 74, 80, 80, 83, 85, 87, 96, 98, "…", 1366, 1386, 1387, 1426, 1432], "ζ = 1": [44, 50, 57, 66, 74, 75, 79, 82, 82, 85, 87, 89, 94, 96, 97, "…", 1378, 1390, 1398, 1412, 1423]}, "(0, ζ, 0)": {"ζ = 0": [0, 0, 0, 43, 52, 54, 70, 72, 75, 87, 89, 89, 94, 97, 104, 105, 105, 109, "…", 1382, 1382, 1402, 1406, 1418], "ζ = 1/2*": [24, 40, 43, 50, 54, 71, 75, 77, 78, 83, 86, 89, 95, 96, 102, "…", 1379, 1387, 1399, 1410, 1421], "ζ = 1": [44, 50, 57, 66, 74, 75, 79, 82, 82, 85, 87, 89, 94, 96, 97, "…", 1378, 1390, 1398, 1412, 1423]}, "(0, 0, ζ)": {"ζ = 0": [0, 0, 0, 43, 52, 54, 70, 72, 75, 86, 89, 94, 97, 97, 102, 104, 105, "…", 1373, 1382, 1402, 1418, 1423], "ζ = 1/4*": [18, 22, 35, 46, 52, 54, 68, 70, 73, 86, 90, 90, 97, 99, 100, "…", 1370, 1386, 1399, 1420, 1422], "ζ = 1/2": [36, 36, 45, 45, 59, 59, 59, 59, 83, 83, 91, 91, 95, 95, 102, 102, 108, 108, 112, 112, 114, 114, 129, 129, 135, 135, 137, 137, 149, 149, "…", 1342, 1342, 1357, 1357, 1366, 1366, 1393, 1393, 1422, 1422]}}, "density_of_states": {"bin_width_cm-1": 100, "percent_of_modes": [13, 20, 7, 7, 7, 14, 6, 4, 0, 4, 2, 2, 4, 9, 2]}, "mean_frequency_cm-1": 523, "mean_frequency_by_element_cm-1": {"Sr": 108, "S": 654, "O": 514}, "debye_temperature_of_the_mean_frequency_K": 1003, "widest_gap_cm-1": 124, "branch_groups": [{"branches": 36, "range_cm-1": [0, 199], "kinetic_energy_percent": {"O": 66, "S": 18, "Sr": 16}}, {"branches": 8, "range_cm-1": [244, 278], "kinetic_energy_percent": {"O": 81, "S": 18}}, {"branches": 4, "range_cm-1": [303, 311], "kinetic_energy_percent": {"O": 89, "S": 10}}, {"branches": 2, "range_cm-1": [341, 354], "kinetic_energy_percent": {"O": 78, "S": 22}}, {"branches": 4, "range_cm-1": [396, 411], "kinetic_energy_percent": {"O": 94}}, {"branches": 2, "range_cm-1": [439, 476], "kinetic_energy_percent": {"O": 72, "S": 27}}, {"branches": 18, "range_cm-1": [485, 590], "kinetic_energy_percent": {"O": 76, "S": 24}}, {"branches": 2, "range_cm-1": [608, 616], "kinetic_energy_percent": {"O": 81, "S": 19}}, {"branches": 4, "range_cm-1": [627, 651], "kinetic_energy_percent": {"O": 79, "S": 21}}, {"branches": 2, "range_cm-1": [719, 735], "kinetic_energy_percent": {"O": 55, "S": 45}}, {"branches": 2, "range_cm-1": [755, 805], "kinetic_energy_percent": {"O": 79, "S": 21}}, {"branches": 2, "range_cm-1": [918, 927], "kinetic_energy_percent": {"O": 84, "S": 16}}, {"branches": 2, "range_cm-1": [937, 972], "kinetic_energy_percent": {"O": 70, "S": 30}}, {"branches": 4, "range_cm-1": [1096, 1103], "kinetic_energy_percent": {"O": 95}}, {"branches": 2, "range_cm-1": [1201, 1208], "kinetic_energy_percent": {"O": 72, "S": 28}}, {"branches": 2, "range_cm-1": [1232, 1251], "kinetic_energy_percent": {"O": 69, "S": 31}}, {"branches": 12, "range_cm-1": [1330, 1449], "kinetic_energy_percent": {"O": 55, "S": 45}}], "zero_point_energy_meV_per_atom": 97.2, "vibrational_free_energy_meV_per_atom": {"50 K": 97, "100 K": 95, "200 K": 84, "298 K": 68, "600 K": -14, "1000 K": -171}, "vibrational_entropy_J_per_K_mol_atoms": {"50 K": 2.2, "100 K": 6.3, "200 K": 13.3, "298 K": 19.0, "600 K": 32.0, "1000 K": 43.4}, "isochoric_heat_capacity_J_per_K_mol_atoms": {"50 K": 4.0, "100 K": 7.8, "200 K": 12.7, "298 K": 15.9, "600 K": 21.0, "1000 K": 23.2}, "isochoric_specific_heat_at_298_K_J_per_g_K": 0.675, "mean_on_site_force_constant_N_per_m": {"Sr": 75, "S": 1252, "O": 403}, "rms_displacement_along_one_axis_at_298_K_Å": null, "rms_displacement_along_one_axis_at_0_K_Å": {"Sr": 0.047, "S": 0.049, "O": 0.069}, "rms_displacement_by_axis_at_298_K_Å": null}, "ground_state": {"method": "r²SCAN", "program": "dft", "energy_above_hull_meV_per_atom": 0, "magnetic_order": "none"}, "notes_on_the_results": {"notes": ["The zone's boundary is listed only where a wave doubles the cell. The softest mode there has 53% of its kinetic energy on O, 30% on S and 16% on Sr. O moves furthest.", "In the interpolation, a few waves near zero frequency give 14% of the atoms' mass-weighted mean square displacement when warm. So the displacements at 298 K are unsettled and may be far off, and those at 0 K and the sums at 50 to 200 K are less sure than the rest.", "The dispersion's lines are in the reciprocal axes of the conventional cell, and run from Γ up to the wave that doubles the primitive cell. A point with * is interpolated, which is least sure for the lowest branches, and can make a real mode imaginary. At ζ = 0 the longitudinal modes have their shift for that direction. Here the interpolation may well make the lowest modes too soft. Only the lowest and the highest modes are listed, and … stands for the rest."]}, "run_times": {"this_property": ["r²SCAN single point (36 atoms, 24 k-points): 21 s on 4 vCPUs (Intel Xeon).", "r²SCAN single point, 246 runs: from 9 s (36 atoms, 24 k-points) to 72 s (72 atoms, 12 k-points) on 16 vCPUs, summing to 2.3 h.", "r²SCAN DFPT permittivity and Born charges with their ground state (36 atoms, 18 k-points, further k-points of its own for the field's response): 23 s on 16 vCPUs (Intel Xeon).", "phonopy, phonon spectrum and thermal properties from given force constants (36 atoms): 29 s on 4 vCPUs (Intel Xeon).", "phonopy, phonon density of states from given force constants (36 atoms): 8 s on 4 vCPUs (Intel Xeon).", "phonopy, phonon dispersion from given force constants (36 atoms): 2 s on 4 vCPUs (Intel Xeon).", "Together these used 36 vCPU-hours."]}}